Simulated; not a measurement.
{"material": "I4/mcm W₅Si₃(110) on P3₂21 SiO₂(01-11)", "family": "metals on semiconductors and insulators", "design": {"substrate": "SiO2", "film": "W5Si3", "fit": 1}, "method": "One abrupt interface between two stoichiometric slabs in vacuum, at 0 K, with the film strained to the substrate. Indices are on the axes of each space group's standard setting. Each crystal was relaxed beforehand in r²SCAN+rVV10 in VASP. The learned potential PET-MAD ranked its faces and endings, and with D3 chose the arrangement, and but for magnetic metals and some other magnets set the film's thinning and inner displacements and each slab's far face, which DFT holds as they are. r²SCAN+rVV10 in our DFT code (PAW, 480 eV, dipole correction) relaxed up to 6 Å on each side of the interface, and the same atoms of each slab alone, for up to three pairs of endings. The values are those of the pair with the highest work of separation less the cost of its two cuts, which is the potential's less what the bare slabs gain in DFT. That pair's bare substrate is then looked up in a table, made once beforehand, of the slabs that this library's calculations relaxed for the same cut of that face. The lowest in the same cell and on the same k-mesh is taken, unless one on another mesh, or in a smaller cell that tiles this one, is clearly lower. Any with more paired anions is passed over. The table's slab is run as it stands, in this cell and on this k-mesh, and here it's 1.14 J/m² lower than the search's own. So the work of separation, the substrate's bare levels and the dipole are that slab's. The bare film is the search's own, and may not be its lowest. The field that carries the joined cell's band edges to the interface is still fitted with the search's own slab. Band edges are those of the unstrained bulk crystals in HSE06, plus any spin–orbit shift, lined up by the atoms' potentials in each slab's middle, and followed to the interface along any field there.", "check_against_measurements": {"summary": "The barriers were compared with published measurements on 249 pairs, whatever face was measured and with a pair's two barriers related by its measured gap, and were 0.45 eV off for electrons and 0.53 for holes (root mean square), with the largest misses on wide gaps. Their differences between two substrates under one metal beat predicting none, though for electrons only narrowly without the gaps of over 5 eV, but those between two metals on one substrate didn't: they were 0.44 eV off against 0.38, though 70% of those measured at 0.2 eV or more had the right sign. The works were compared with those of 62 pairs, mostly from liquid drops on ceramics or glass and then raised by 28% (the median by which the solid metals' calculated surface energies exceed their liquids' measured surface tensions), and were 0.76 J/m² too high on average, most of all on nitrides, SiC and diamond, and their differences were worse than predicting none (1.04 against 0.54 J/m²). The dipole is unchecked. Where two metals' barriers were calculated to differ by 0.65 eV or more, the measured difference was typically a third of that, so a ranking of metals is the calculation's, and may not hold in real contacts. The 25 electron barriers that were calculated at 0.6 eV or less, with 1.5 eV or more for holes, were 0.5 eV too low on average. About a fifth of the library was added after this comparison: most of its magnets, ordered alloys and semimetals, every crystal of over 24 atoms, and those with Pr, Nd or a noble gas. Eleven electron barriers with those metals, seven of them Cr's, were then 0.77 eV off, or 0.43 without Cr on BN, which was 2.2 eV too low. Three more were stopped unfinished.", "properties": {"electron barrier": {"bar": "missed, with an error in a change of substrate of 0.63 eV, against a bar of 0.40 and 1.31 for predicting no change", "least_change_taken_as_resolved": "0.65 eV"}, "hole barrier": {"bar": "missed, with an error in a change of substrate of 0.80 eV, against a bar of 0.40 and 1.71 for predicting no change", "least_change_taken_as_resolved": "0.8 eV"}}, "failed": {"a barrier's change between two metals on one substrate": "an error of 0.44 eV, against a bar of 0.40 and 0.38 for predicting no change", "work of separation": "an error in a change of 1.04 J/m², against a bar of 0.45 and 0.54 for predicting no change"}}, "known_limit": "Against measurements of liquid metals on crystals with a gap, this method's works of separation did worse than predicting no change. They are those of ideal, clean faces, and can be many times the measured ones, above all on diamond, SiC and nitrides.", "warnings": ["Nothing tests how far the two crystals would react in time, or whether this interface could be grown. Other faces, endings or oxygen contents can give very different values."], "caution": "Some of these results are doubtful; see the notes after them.", "substrate": {"formula": "SiO2", "space_group": "P3_221", "lattice_lengths_A": [4.874, 4.874, 5.383], "face": "(01-11)", "cells_in_the_ending": 1, "outer_planes_before_relaxing": "O, SiO at 0.9 Å, SiO₂ at 1.3 Å, SiO at 1.7 Å", "on_the_relaxed_bare_face": "each element's outermost atom lies at a depth of 0.0 Å for O and 0.9 Å for Si", "hse06_gap_eV": 7.86, "r2scan_rvv10_gap_without_spin_orbit_coupling_eV": 6.59, "spin_orbit_coupling_included": false, "bare_ionisation_energy_eV": 9.22, "bare_electron_affinity_eV": 1.36}, "film": {"formula": "W5Si3", "space_group": "I4/mcm", "lattice_lengths_A": [9.595, 9.595, 4.925], "face": "(110)", "cells_in_the_ending": 1, "outer_planes_before_relaxing": "W₂Si, W₂ at 1.0 Å, W₂Si₂ at 2.4 Å", "on_the_relaxed_bare_face": "each element's outermost atom lies at a depth of 0.0 Å for Si and 0.3 Å for W", "note": "The lattice lengths are the unstrained crystal's, and the bare levels the strained film's.", "bare_work_function_eV": 4.7}, "fit": "1 cell of W₅Si₃(110) on 1 of SiO₂(01-11), with [001] along [2-1-10], in 33.3 Å² and 86 atoms; the film is strained by +0.8% and −1.0% in the plane and +0.2% along its normal", "values": {"electron_barrier_eV": 4.25, "hole_barrier_eV": 3.61, "work_of_separation_J_per_m2": 1.74, "shortest_distance_across_A": 1.85, "interface_dipole_eV": -0.91}, "standard_errors": {"electron_barrier_eV": 0.18, "hole_barrier_eV": 0.18, "interface_dipole_eV": 0.18}, "definitions": {"electron_barrier_eV": "The substrate's conduction edge less the Fermi level.", "hole_barrier_eV": "The Fermi level less the substrate's valence edge.", "work_of_separation_J_per_m2": "The energy to part the interface into two relaxed slabs, with the film still strained.", "shortest_distance_across_A": "The shortest distance between an atom of the substrate and one of the film.", "interface_dipole_eV": "How far joining raises the film's levels against the substrate's, from where a common vacuum level puts them.", "standard_errors": "Rough allowances for tied endings, a field in a slab, charge in r²SCAN's bands or a semimetal's gap on the k-mesh. They aren't statistical, and leave out the method's own error."}, "search": ["the learned potential PET-MAD, with D3's dispersion, relaxed 32 placings of 3 pairs of endings, and has a work of separation of 2.60 J/m² for this one, against its own bare slabs", "SiO₂ ends, before relaxing and in one cell of its face, in O, SiO at 0.9 Å, SiO₂ at 1.3 Å, SiO at 1.7 Å", "W₅Si₃ ends, before relaxing and in one cell of its face, in W₂Si, W₂ at 1.0 Å, W₂Si₂ at 2.4 Å"], "other_endings": ["with W₅Si₃ ending in Si, W₂Si at 1.0 Å, W₂ at 2.0 Å (the cut goes through a plane of Si₂, and leaves it partly filled, with Si), the search's own cells rank 0.24 J/m² behind in the same DFT, and that pair was taken no further", "with W₅Si₃ ending in Si₂, W₂Si at 1.0 Å, W₂ at 2.0 Å, the search's own cells rank 0.72 J/m² behind in the same DFT, and that pair was taken no further"], "bonding": "shortest distance across 1.85 Å (W–O, the film's atom first); contacts within 1.17 times their covalent radii and 0.7 Å of both atoms' shortest: W–O 3.0 per nm² at 1.85 Å, W–Si 3.0 per nm² at 2.62 Å", "structure": {"cell_A": [[4.874, 0.0, 0.0], [2.437, 6.84, 0.0], [0.0, 0.0, 48.0]], "symbols": "O Si O O Si O O Si O O Si O O Si O O Si O O Si O O Si O O Si O O Si O O Si O O Si O O Si O O Si O O Si O O Si O O Si O O Si O Si Si W W Si W W W W Si Si W W Si W W Si Si W W Si W W W W Si Si W W Si W W", "substrate_atoms": 54, "positions_from_the_learned_potential_A": [[3.54, 5.48, 7.26], [3.81, 0.56, 9.23], [1.81, 3.47, 8.06], [4.76, 1.62, 8.53], [2.73, 4.82, 8.38], [2.3, 0.99, 9.07], [6.52, 5.86, 9.16], [1.31, 2.27, 8.95], [3.58, 4.31, 9.73], [1.1, 2.71, 10.51], [3.59, 4.7, 11.26], [4.15, 0.84, 11.18], [4.59, 5.97, 11.55], [5.05, 2.24, 11.7], [2.18, 5.14, 11.9], [4.02, 3.39, 12.13], [6.03, 6.33, 12.12], [1.11, 1.92, 12.95], [5.98, 6.65, 13.69], [1.13, 2.18, 14.55], [4.11, 5.11, 14.7], [2.09, 3.44, 14.87], [5.05, 6.4, 14.99], [4.53, 2.52, 15.1], [1.67, 0.85, 15.27], [3.57, 3.78, 15.42], [5.98, 6.16, 16.28], [3.54, 4.04, 17.02], [6.01, 6.42, 17.87], [1.67, 2.51, 18.02], [4.53, 0.84, 18.19], [2.61, 3.8, 18.31], [4.53, 6.76, 18.42], [6.55, 5.08, 18.59], [1.13, 1.18, 18.74], [3.54, 3.55, 19.6], [1.11, 1.44, 20.34], [3.61, 3.86, 21.18], [6.6, 6.8, 21.55], [4.58, 5.13, 21.46], [5.11, 1.26, 21.68], [2.14, 4.2, 21.75], [4.19, 2.56, 21.94], [6.02, 5.42, 22.12], [1.28, 1.11, 22.92], [5.88, 5.49, 23.73], [1.2, 1.32, 24.52], [4.12, 4.16, 25.24], [2.13, 2.55, 25.02], [5.04, 5.46, 25.09], [4.53, 1.6, 24.91], [4.11, 6.78, 25.22], [3.61, 2.68, 25.74], [6.11, 5.54, 26.33], [5.02, 4.04, 40.74], [2.58, 4.04, 40.73], [1.36, 1.99, 39.62], [3.81, 6.09, 39.62], [3.8, 0.62, 39.64], [6.24, 5.1, 38.68], [3.8, 2.97, 38.68], [2.59, 0.62, 37.25], [5.02, 0.62, 37.25], [1.37, 2.93, 37.29], [3.8, 5.14, 37.29], [3.81, 3.02, 35.93], [6.24, 5.05, 35.93], [3.8, 0.62, 35.0], [3.8, 6.08, 34.9], [1.37, 1.99, 34.9], [2.59, 4.04, 33.89], [5.02, 4.04, 33.89], [3.8, 2.0, 32.9], [6.24, 6.07, 32.89], [1.37, 0.62, 32.81], [3.81, 5.05, 31.85], [1.37, 3.03, 31.84], [5.03, 0.62, 30.56], [2.59, 0.62, 30.55], [3.81, 2.93, 30.5], [6.23, 5.16, 30.47], [1.37, 2.96, 29.14], [3.79, 5.12, 29.16], [1.35, 0.62, 28.1], [6.24, 6.09, 28.09], [3.78, 1.93, 28.24]], "relaxed_positions_A": [[3.54, 5.48, 7.26], [3.81, 0.56, 9.23], [1.81, 3.47, 8.06], [4.76, 1.62, 8.53], [2.73, 4.82, 8.38], [2.3, 0.99, 9.07], [6.52, 5.86, 9.16], [1.31, 2.27, 8.95], [3.58, 4.31, 9.73], [1.1, 2.71, 10.51], [3.59, 4.7, 11.26], [4.15, 0.84, 11.18], [4.59, 5.97, 11.55], [5.05, 2.24, 11.7], [2.18, 5.14, 11.9], [4.02, 3.39, 12.13], [6.03, 6.33, 12.12], [1.11, 1.92, 12.95], [5.98, 6.65, 13.69], [1.13, 2.18, 14.55], [4.11, 5.11, 14.7], [2.09, 3.44, 14.87], [5.05, 6.4, 14.99], [4.53, 2.52, 15.1], [1.67, 0.85, 15.27], [3.57, 3.78, 15.42], [5.98, 6.16, 16.28], [3.54, 4.04, 17.02], [6.01, 6.42, 17.87], [1.67, 2.51, 18.02], [4.53, 0.84, 18.19], [2.61, 3.8, 18.31], [4.53, 6.76, 18.42], [6.55, 5.08, 18.59], [1.13, 1.18, 18.74], [3.54, 3.55, 19.6], [1.11, 1.44, 20.34], [3.63, 3.87, 21.19], [6.62, 6.8, 21.6], [4.6, 5.14, 21.43], [5.14, 1.26, 21.71], [2.16, 4.2, 21.74], [4.21, 2.57, 21.93], [6.03, 5.4, 22.14], [1.33, 1.13, 22.9], [5.87, 5.39, 23.74], [1.21, 1.26, 24.52], [4.15, 4.08, 25.33], [2.14, 2.45, 25.1], [5.02, 5.39, 25.11], [4.53, 1.53, 24.86], [4.06, 6.68, 25.16], [3.64, 2.58, 25.78], [6.1, 5.57, 26.33], [5.01, 4.1, 40.78], [2.57, 4.1, 40.78], [1.35, 2.05, 39.67], [3.79, 6.15, 39.67], [3.79, 0.68, 39.68], [6.23, 5.16, 38.72], [3.79, 3.04, 38.72], [2.57, 0.68, 37.29], [5.01, 0.68, 37.29], [1.36, 3.0, 37.33], [3.79, 5.2, 37.33], [3.8, 3.09, 35.97], [6.23, 5.11, 35.97], [3.79, 0.68, 35.05], [3.79, 6.15, 34.94], [1.36, 2.05, 34.94], [2.57, 4.1, 33.93], [5.01, 4.1, 33.93], [3.8, 2.06, 32.91], [6.22, 6.13, 32.92], [1.36, 0.69, 32.85], [3.8, 5.14, 31.87], [1.35, 3.1, 31.86], [5.02, 0.7, 30.58], [2.58, 0.71, 30.57], [3.79, 3.02, 30.54], [6.25, 5.25, 30.51], [1.33, 3.09, 29.17], [3.82, 5.17, 29.19], [1.34, 0.73, 28.13], [6.21, 6.12, 28.1], [3.78, 1.95, 28.32]], "largest_force_eV_per_A": 0.055}, "notes_on_the_results": {"warnings": ["The slab of SiO₂ carries a field, by which its levels are put 1.22 eV higher at the interface than in its middle. The values are less sure for that.", "Alone, the slab of SiO₂ has states deep in its gap, as a face that isn't fully reconstructed does. Its bare levels, the dipole and the work may therefore be far from a real surface's, and so may the line-up where the crystals hardly bond.", "Alone, the slab of SiO₂ has rearranged, moving an atom of O by 1.9 Å. Its bare levels are that slab's, and the work is measured against it.", "The method joins the film to the table's slab again only where under 0.5 J/m² of work is left, so this joined cell is the search's own, and may not be the lowest. A lower one would have a higher work, and could have another line-up and dipole.", "The comparison with measurements had each search's own bare slabs and joined cell, so it doesn't test a work that is found this way."]}, "run_times": ["structure search with the learned potential PET-MAD and D3 (86 atoms): 287 s on 16 vCPUs (Intel Xeon).", "r²SCAN+rVV10 potentials and edges of a bulk crystal in our DFT code (9 atoms): 8 s on 16 vCPUs (AMD EPYC).", "HSE06 band edges of a bulk crystal in our DFT code (9 atoms): 16 s on 16 vCPUs (AMD EPYC).", "r²SCAN+rVV10 relaxation of a slab in our DFT code, 6 runs (32 to 86 atoms): 51 to 483 s each on 16 vCPUs (AMD EPYC, Intel Xeon).", "r²SCAN+rVV10 single point of a slab in our DFT code, 7 runs (32 to 86 atoms): 30 to 430 s each on 16 vCPUs (AMD EPYC, Intel Xeon).", "r²SCAN+rVV10 relaxation of a slab in our DFT code (86 atoms): 569 s on 16 vCPUs (Intel Xeon).", "r²SCAN+rVV10 single point of the table's slab in our DFT code (54 atoms): 86 s on 16 vCPUs (AMD EPYC).", "HSE06 band edges of SiO₂, at listed points and over the zone, in our DFT code (9 atoms): 8 s on 16 vCPUs (AMD EPYC)."]}